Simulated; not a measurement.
{"series": "Clusters of 5 atoms on bare RuAl(110)", "what_changes": "the metal", "about": "These values are gathered from the members' own records, and the series may have further members that aren't given here. A pair of members is compared in the methods that have both. The methods disagree on it if two put it in opposite orders, each by more than any stated margin, and it's otherwise too close to tell if one is within that margin. Signs are counted likewise. A percentage is null where the mean size is within the margin. Agreement between methods doesn't show that they're right.", "quantities": [{"quantity": "heaped less flat, for the whole cluster (positive if flat is lower), in eV", "methods_and_checks": ["Slab DFT in our DFT code, on the lowest flat and heaped clusters that a search with learned potentials and DFT found. Each semilocal method relaxed those, and any hybrid's or VASP's values are single points. A positive binding is a gain. One that breaks or much stretches a bond of the slab counts as reacted, and is used only where no other was found, or where most clusters react. A cluster is heaped if an atom sits on top of others, or stands over 1.2 Å above one and clearly further from the slab, so an upright one counts. Any other is called flat, and can be tilted, puckered or even three-dimensional. Either may be a saddle. This method missed our own marks against measurements. In r²SCAN+rVV10, dimers' binding on metals had a median error of 47% (0.09 eV; always guessing the measured median gives 34%), too strong in 6 of 14, with the right sign in 10 of 11 changes over 0.1 eV. Lone atoms' binding, nearly all on metals, had a median error of 26% (0.53 eV; always guessing the measured median gives 15%), too strong in 21 of 26, with the right sign in 48 of 62 changes over 0.1 eV. Whether the flat cluster of six is the lower gave the observed wetting in 50 of 59 pairs, and wrongly said 'wets' in 9 and 'does not wet' in 0, while guessing that metals alone are wetted gets 50. No nitride, silica or passivated face was among these. The search can miss a form's lowest cluster, and the slab, its mesh or a sheet's cell can be too small. A search of twice the effort from another seed, on 25 random pairs whose surface mostly stays intact, ended over 0.1 eV lower for 8 of 129 structures and as much higher for 1 (by at most 1.2 eV, or 11% of that one's binding against free atoms). It found 6 forms that the first hadn't, and missed 3. With a denser mesh (and a metal one layer thicker) or a wider sheet, the binding per atom of 12 clusters of four against free atoms moved by at most 0.09 eV (2%). Heaped less flat moved by at most 0.11 eV (10% of its mean size), but for one case whose new search missed the lowest heap, by 2.0 eV."], "members": [{"member": "Ag", "note": "Its own record lists doubts.", "PBEsol": 0.53, "r²SCAN+rVV10": 0.62, "RPBE": 0.37}, {"member": "Al", "note": "Its own record lists doubts.", "PBEsol": 1.2, "r²SCAN+rVV10": 1.28, "RPBE": 0.85}, {"member": "Au", "note": "In r²SCAN+rVV10 its lone adatom is another, from a wider search. Its own record lists doubts.", "PBEsol": 0.29, "RPBE": 0.16}, {"member": "Co", "note": "Its own record lists doubts.", "PBEsol": 0.74, "r²SCAN+rVV10": 1.03, "RPBE": 0.59}, {"member": "Cu", "note": "Its own record lists doubts.", "PBEsol": 0.64, "r²SCAN+rVV10": 0.68, "RPBE": 0.42}, {"member": "Fe", "note": "Its own record lists doubts.", "PBEsol": 0.99, "r²SCAN+rVV10": 0.98, "RPBE": 0.72}, {"member": "Ir", "note": "Its own record lists doubts.", "PBEsol": 1.01, "r²SCAN+rVV10": 1.16, "RPBE": 0.86}, {"member": "Mn", "note": "Its own record lists doubts.", "PBEsol": 1.88, "r²SCAN+rVV10": 2.0, "RPBE": 1.6}, {"member": "Mo", "note": "Its own record lists doubts.", "PBEsol": 0.43, "r²SCAN+rVV10": 0.6}, {"member": "Nb", "note": "Its own record lists doubts.", "PBEsol": 1.14, "r²SCAN+rVV10": 1.33, "RPBE": 0.8}, {"member": "Pd", "note": "Its own record lists doubts.", "PBEsol": 1.48, "r²SCAN+rVV10": 1.69, "RPBE": 1.46}, {"member": "Pt", "note": "Its own record lists doubts.", "PBEsol": 1.21, "r²SCAN+rVV10": 1.48, "RPBE": 1.17}, {"member": "Re", "note": "Its own record lists doubts.", "PBEsol": 0.16, "r²SCAN+rVV10": 0.25}, {"member": "Rh", "note": "In r²SCAN+rVV10 its lone adatom is another, from a wider search. Its own record lists doubts.", "PBEsol": 1.26, "r²SCAN+rVV10": 1.15, "RPBE": 1.16}, {"member": "Ru", "note": "Its own record lists doubts.", "PBEsol": 0.81, "r²SCAN+rVV10": 0.92, "RPBE": 0.81}, {"member": "Sb", "note": "Its own record lists doubts.", "PBEsol": 1.71, "r²SCAN+rVV10": 2.0, "RPBE": 1.56}, {"member": "Ta", "note": "Its own record lists doubts.", "PBEsol": 0.58, "r²SCAN+rVV10": 0.78, "RPBE": 0.2}, {"member": "Ti", "note": "Its own record lists doubts.", "PBEsol": 2.96, "r²SCAN+rVV10": 3.04, "RPBE": 2.35}, {"member": "W", "note": "Its own record lists doubts.", "PBEsol": -0.52, "r²SCAN+rVV10": -0.32, "RPBE": -0.53}, {"member": "Zn", "note": "Its own record lists doubts.", "PBEsol": 1.33, "r²SCAN+rVV10": 1.32, "RPBE": 1.18}]}, {"quantity": "binding per atom, against lone adatoms, in eV", "methods_and_checks": ["Slab DFT in our DFT code, on the lowest flat and heaped clusters that a search with learned potentials and DFT found. Each semilocal method relaxed those, and any hybrid's or VASP's values are single points. A positive binding is a gain. One that breaks or much stretches a bond of the slab counts as reacted, and is used only where no other was found, or where most clusters react. A cluster is heaped if an atom sits on top of others, or stands over 1.2 Å above one and clearly further from the slab, so an upright one counts. Any other is called flat, and can be tilted, puckered or even three-dimensional. Either may be a saddle. This method missed our own marks against measurements. In r²SCAN+rVV10, dimers' binding on metals had a median error of 47% (0.09 eV; always guessing the measured median gives 34%), too strong in 6 of 14, with the right sign in 10 of 11 changes over 0.1 eV. Lone atoms' binding, nearly all on metals, had a median error of 26% (0.53 eV; always guessing the measured median gives 15%), too strong in 21 of 26, with the right sign in 48 of 62 changes over 0.1 eV. Whether the flat cluster of six is the lower gave the observed wetting in 50 of 59 pairs, and wrongly said 'wets' in 9 and 'does not wet' in 0, while guessing that metals alone are wetted gets 50. No nitride, silica or passivated face was among these. The search can miss a form's lowest cluster, and the slab, its mesh or a sheet's cell can be too small. A search of twice the effort from another seed, on 25 random pairs whose surface mostly stays intact, ended over 0.1 eV lower for 8 of 129 structures and as much higher for 1 (by at most 1.2 eV, or 11% of that one's binding against free atoms). It found 6 forms that the first hadn't, and missed 3. With a denser mesh (and a metal one layer thicker) or a wider sheet, the binding per atom of 12 clusters of four against free atoms moved by at most 0.09 eV (2%). Heaped less flat moved by at most 0.11 eV (10% of its mean size), but for one case whose new search missed the lowest heap, by 2.0 eV."], "members": [{"member": "Ag", "note": "Its own record lists doubts.", "PBEsol": 0.27, "RPBE": 0.14}, {"member": "Al", "note": "Its own record lists doubts.", "RPBE": 0.0}, {"member": "Au", "note": "In r²SCAN+rVV10 its lone adatom is another, from a wider search. Its own record lists doubts.", "PBEsol": 0.25, "RPBE": 0.07}, {"member": "Co", "note": "Its own record lists doubts.", "PBEsol": 0.32, "r²SCAN+rVV10": 0.32, "RPBE": 0.31}, {"member": "Cu", "note": "Its own record lists doubts.", "PBEsol": 0.33, "r²SCAN+rVV10": 0.37, "RPBE": 0.24}, {"member": "Fe", "note": "Its own record lists doubts.", "PBEsol": 0.23, "RPBE": 0.2}, {"member": "Ir", "note": "Its own record lists doubts.", "PBEsol": 0.6, "r²SCAN+rVV10": 0.65, "RPBE": 0.55}, {"member": "Mn", "note": "Its own record lists doubts.", "PBEsol": 0.2, "r²SCAN+rVV10": 0.13, "RPBE": 0.13}, {"member": "Mo", "note": "Its own record lists doubts.", "PBEsol": 0.36, "RPBE": 0.44}, {"member": "Nb", "note": "Its own record lists doubts.", "PBEsol": 0.0}, {"member": "Pd", "note": "Its own record lists doubts.", "PBEsol": 0.2, "r²SCAN+rVV10": 0.16, "RPBE": 0.08}, {"member": "Pt", "note": "Its own record lists doubts.", "PBEsol": 0.26, "RPBE": 0.11}, {"member": "Re", "note": "Its own record lists doubts.", "PBEsol": 0.73, "r²SCAN+rVV10": 0.78, "RPBE": 0.78}, {"member": "Rh", "note": "In r²SCAN+rVV10 its lone adatom is another, from a wider search. Its own record lists doubts.", "PBEsol": 0.38, "RPBE": 0.31}, {"member": "Ru", "note": "Its own record lists doubts."}, {"member": "Sb", "note": "Its own record lists doubts.", "PBEsol": 0.05}, {"member": "Ta", "note": "Its own record lists doubts.", "RPBE": 0.0}, {"member": "Ti", "note": "Its own record lists doubts.", "PBEsol": -0.32, "RPBE": -0.25}, {"member": "W", "note": "Its own record lists doubts.", "PBEsol": 0.45, "RPBE": 0.53}, {"member": "Zn", "note": "Its own record lists doubts.", "PBEsol": 0.12, "r²SCAN+rVV10": 0.17, "RPBE": 0.07}]}, {"quantity": "energy per atom over the bulk metal, in eV", "methods_and_checks": ["Slab DFT in our DFT code, on the lowest flat and heaped clusters that a search with learned potentials and DFT found. Each semilocal method relaxed those, and any hybrid's or VASP's values are single points. A positive binding is a gain. One that breaks or much stretches a bond of the slab counts as reacted, and is used only where no other was found, or where most clusters react. A cluster is heaped if an atom sits on top of others, or stands over 1.2 Å above one and clearly further from the slab, so an upright one counts. Any other is called flat, and can be tilted, puckered or even three-dimensional. Either may be a saddle. This method missed our own marks against measurements. In r²SCAN+rVV10, dimers' binding on metals had a median error of 47% (0.09 eV; always guessing the measured median gives 34%), too strong in 6 of 14, with the right sign in 10 of 11 changes over 0.1 eV. Lone atoms' binding, nearly all on metals, had a median error of 26% (0.53 eV; always guessing the measured median gives 15%), too strong in 21 of 26, with the right sign in 48 of 62 changes over 0.1 eV. Whether the flat cluster of six is the lower gave the observed wetting in 50 of 59 pairs, and wrongly said 'wets' in 9 and 'does not wet' in 0, while guessing that metals alone are wetted gets 50. No nitride, silica or passivated face was among these. The search can miss a form's lowest cluster, and the slab, its mesh or a sheet's cell can be too small. A search of twice the effort from another seed, on 25 random pairs whose surface mostly stays intact, ended over 0.1 eV lower for 8 of 129 structures and as much higher for 1 (by at most 1.2 eV, or 11% of that one's binding against free atoms). It found 6 forms that the first hadn't, and missed 3. With a denser mesh (and a metal one layer thicker) or a wider sheet, the binding per atom of 12 clusters of four against free atoms moved by at most 0.09 eV (2%). Heaped less flat moved by at most 0.11 eV (10% of its mean size), but for one case whose new search missed the lowest heap, by 2.0 eV."], "members": [{"member": "Ag", "note": "Its own record lists doubts.", "r²SCAN+rVV10": 0.09, "RPBE": -0.12}, {"member": "Al", "note": "Its own record lists doubts.", "PBEsol": -0.74, "r²SCAN+rVV10": -0.81, "RPBE": -0.61}, {"member": "Au", "note": "In r²SCAN+rVV10 its lone adatom is another, from a wider search. Its own record lists doubts.", "PBEsol": -0.13, "r²SCAN+rVV10": -0.07, "RPBE": -0.29}, {"member": "Co", "note": "Its own record lists doubts.", "PBEsol": 0.78, "r²SCAN+rVV10": 0.57, "RPBE": 0.6}, {"member": "Cu", "note": "Its own record lists doubts.", "PBEsol": 0.24, "r²SCAN+rVV10": 0.29, "RPBE": 0.12}, {"member": "Fe", "note": "Its own record lists doubts.", "PBEsol": 0.68, "r²SCAN+rVV10": 0.51, "RPBE": 0.5}, {"member": "Ir", "note": "Its own record lists doubts.", "PBEsol": 0.88, "r²SCAN+rVV10": 0.86, "RPBE": 0.67}, {"member": "Mo", "note": "Its own record lists doubts.", "PBEsol": 1.07, "r²SCAN+rVV10": 1.07, "RPBE": 0.97}, {"member": "Nb", "note": "Its own record lists doubts.", "PBEsol": 0.45, "RPBE": 0.47}, {"member": "Pd", "note": "Its own record lists doubts.", "PBEsol": -0.05, "RPBE": -0.25}, {"member": "Pt", "note": "Its own record lists doubts.", "PBEsol": 0.07, "RPBE": -0.14}, {"member": "Re", "note": "Its own record lists doubts.", "PBEsol": 1.55, "r²SCAN+rVV10": 1.55, "RPBE": 1.4}, {"member": "Rh", "note": "In r²SCAN+rVV10 its lone adatom is another, from a wider search. Its own record lists doubts.", "PBEsol": 0.57, "r²SCAN+rVV10": 0.56, "RPBE": 0.35}, {"member": "Ru", "note": "Its own record lists doubts.", "PBEsol": 1.18, "r²SCAN+rVV10": 1.12, "RPBE": 0.96}, {"member": "Ta", "note": "Its own record lists doubts.", "PBEsol": 0.71, "r²SCAN+rVV10": 0.73, "RPBE": 0.76}, {"member": "Ti", "note": "Its own record lists doubts.", "PBEsol": -0.44, "r²SCAN+rVV10": -0.51, "RPBE": -0.31}, {"member": "W", "note": "Its own record lists doubts.", "PBEsol": 1.5, "r²SCAN+rVV10": 1.62, "RPBE": 1.42}, {"member": "Zn", "note": "Its own record lists doubts.", "RPBE": -0.51}]}]}